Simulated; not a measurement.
{"series": "Cu clusters on Si(100)-(2×1), with one OH and one H on each dimer, and every OH on the same side of the row", "what_changes": "the number of atoms", "about": "These values are gathered from the members' own records, and the series may have further members that aren't given here. A pair of members is compared in the methods that have both. The methods disagree on it if two put it in opposite orders, each by more than any stated margin, and it's otherwise too close to tell if one is within that margin. Signs are counted likewise. A percentage is null where the mean size is within the margin. Agreement between methods doesn't show that they're right.", "quantities": [{"quantity": "heaped less flat, for the whole cluster (positive if flat is lower), in eV", "methods_and_checks": ["Slab DFT in our DFT code, on the lowest flat and heaped clusters that a search with learned potentials and DFT found. Each semilocal method relaxed those, and any hybrid's or VASP's values are single points. A positive binding is a gain. One that breaks or much stretches a bond of the slab counts as reacted, and is used only where no other was found, or where most clusters react. A cluster is heaped if an atom sits on top of others, or stands over 1.2 Å above one and clearly further from the slab, so an upright one counts. Any other is called flat, and can be tilted, puckered or even three-dimensional. Either may be a saddle. This method missed our own marks against measurements. In r²SCAN+rVV10, dimers' binding on metals had a median error of 47% (0.09 eV; always guessing the measured median gives 34%), too strong in 6 of 14, with the right sign in 10 of 11 changes over 0.1 eV. Lone atoms' binding, nearly all on metals, had a median error of 26% (0.53 eV; always guessing the measured median gives 15%), too strong in 21 of 26, with the right sign in 48 of 62 changes over 0.1 eV. Whether the flat cluster of six is the lower gave the observed wetting in 50 of 59 pairs, and wrongly said 'wets' in 9 and 'does not wet' in 0, while guessing that metals alone are wetted gets 50. No nitride, silica or passivated face was among these. The search can miss a form's lowest cluster, and the slab, its mesh or a sheet's cell can be too small. A search of twice the effort from another seed, on 25 random pairs whose surface mostly stays intact, ended over 0.1 eV lower for 8 of 129 structures and as much higher for 1 (by at most 1.2 eV, or 11% of that one's binding against free atoms). It found 6 forms that the first hadn't, and missed 3. With a denser mesh (and a metal one layer thicker) or a wider sheet, the binding per atom of 12 clusters of four against free atoms moved by at most 0.09 eV (2%). Heaped less flat moved by at most 0.11 eV (10% of its mean size), but for one case whose new search missed the lowest heap, by 2.0 eV."], "members": [{"member": "2 atoms", "note": "Its heaped form reaches 2.1 Å deeper than the flat one, into the surface or a hollow of it, and so isn't a mound on top. Its own record lists doubts.", "r²SCAN+rVV10": 0.28, "PBEsol": 0.14, "rev-vdW-DF2": 0.38, "HSE06+D3(BJ)": 0.27}, {"member": "3 atoms", "note": "Its flat form's atoms differ in height by 1.6 Å, so that form isn't a level layer. A reacted structure lies 0.6 eV lower in r²SCAN+rVV10. Its own record lists doubts.", "r²SCAN+rVV10": 0.14, "PBEsol": 0.25, "rev-vdW-DF2": 0.04}, {"member": "4 atoms", "note": "Its flat form's atoms differ in height by 1.6 Å, so that form isn't a level layer. A reacted structure lies 1.2 eV lower in r²SCAN+rVV10. Its own record lists doubts.", "r²SCAN+rVV10": 0.09, "PBEsol": -0.1, "rev-vdW-DF2": 0.09, "HSE06+D3(BJ)": -0.05}, {"member": "5 atoms", "note": "Its flat form's atoms differ in height by 1.6 Å, so that form isn't a level layer. A reacted structure lies 1.4 eV lower in r²SCAN+rVV10. Its own record lists doubts.", "r²SCAN+rVV10": -0.4, "PBEsol": -0.25, "rev-vdW-DF2": -0.3}, {"member": "6 atoms", "note": "Its flat form's atoms differ in height by 1.8 Å, so that form isn't a level layer. A reacted structure lies 1.9 eV lower in r²SCAN+rVV10. Its own record lists doubts.", "r²SCAN+rVV10": -0.13, "PBEsol": 0.03, "rev-vdW-DF2": -0.02, "HSE06+D3(BJ)": -0.01}], "agreement": {"margin": 0.05, "all methods": {"on_each_member's_sign": {"agree": 2, "disagree": 1, "too_close_to_tell": 2}, "on_each_pair's_order": {"agree": 7, "disagree": 2, "too_close_to_tell": 1}}, "PBEsol against r²SCAN+rVV10": {"on_each_member's_sign": {"agree": 3, "disagree": 1, "too_close_to_tell": 1}, "on_each_pair's_order": {"agree": 7, "disagree": 2, "too_close_to_tell": 1}, "mean_difference": 0.018, "mean_absolute_difference_as_percent_of_the_mean_size": 72.1, "mean_absolute_difference_in_changes_between_members_as_percent_of_their_mean_size": 60.7}, "rev-vdW-DF2 against r²SCAN+rVV10": {"on_each_member's_sign": {"agree": 3, "disagree": 0, "too_close_to_tell": 2}, "on_each_pair's_order": {"agree": 9, "disagree": 0, "too_close_to_tell": 1}, "mean_difference": 0.042, "mean_absolute_difference_as_percent_of_the_mean_size": 39.4, "mean_absolute_difference_in_changes_between_members_as_percent_of_their_mean_size": 31.9}, "HSE06+D3(BJ) against r²SCAN+rVV10": {"on_each_member's_sign": {"agree": 1, "disagree": 0, "too_close_to_tell": 2}, "on_each_pair's_order": {"agree": 2, "disagree": 0, "too_close_to_tell": 1}, "mean_difference": -0.01, "mean_absolute_difference_as_percent_of_the_mean_size": 54.0, "mean_absolute_difference_in_changes_between_members_as_percent_of_their_mean_size": 63.4}}}, {"quantity": "binding of the last atom, against a lone adatom, in eV", "methods_and_checks": ["Slab DFT in our DFT code, on the lowest flat and heaped clusters that a search with learned potentials and DFT found. Each semilocal method relaxed those, and any hybrid's or VASP's values are single points. A positive binding is a gain. One that breaks or much stretches a bond of the slab counts as reacted, and is used only where no other was found, or where most clusters react. A cluster is heaped if an atom sits on top of others, or stands over 1.2 Å above one and clearly further from the slab, so an upright one counts. Any other is called flat, and can be tilted, puckered or even three-dimensional. Either may be a saddle. This method missed our own marks against measurements. In r²SCAN+rVV10, dimers' binding on metals had a median error of 47% (0.09 eV; always guessing the measured median gives 34%), too strong in 6 of 14, with the right sign in 10 of 11 changes over 0.1 eV. Lone atoms' binding, nearly all on metals, had a median error of 26% (0.53 eV; always guessing the measured median gives 15%), too strong in 21 of 26, with the right sign in 48 of 62 changes over 0.1 eV. Whether the flat cluster of six is the lower gave the observed wetting in 50 of 59 pairs, and wrongly said 'wets' in 9 and 'does not wet' in 0, while guessing that metals alone are wetted gets 50. No nitride, silica or passivated face was among these. The search can miss a form's lowest cluster, and the slab, its mesh or a sheet's cell can be too small. A search of twice the effort from another seed, on 25 random pairs whose surface mostly stays intact, ended over 0.1 eV lower for 8 of 129 structures and as much higher for 1 (by at most 1.2 eV, or 11% of that one's binding against free atoms). It found 6 forms that the first hadn't, and missed 3. With a denser mesh (and a metal one layer thicker) or a wider sheet, the binding per atom of 12 clusters of four against free atoms moved by at most 0.09 eV (2%). Heaped less flat moved by at most 0.11 eV (10% of its mean size), but for one case whose new search missed the lowest heap, by 2.0 eV."], "members": [{"member": "2 atoms", "note": "In r²SCAN+rVV10 the lone adatom has sunk into the surface, while 2 of the 2 atoms of the cluster that the energies use lie over 1.5 Å higher. So its bindings against lone adatoms include the cost of bringing those up, and don't say how atoms bind when they meet on top of the surface. Its heaped form reaches 2.1 Å deeper than the flat one, into the surface or a hollow of it, and so isn't a mound on top. Its own record lists doubts.", "r²SCAN+rVV10": 0.49, "PBEsol": 0.12, "rev-vdW-DF2": 0.78, "HSE06+D3(BJ)": 0.6}, {"member": "3 atoms", "note": "In r²SCAN+rVV10 the lone adatom has sunk into the surface, while 2 of the 3 atoms of the cluster that the energies use lie over 1.5 Å higher. So its bindings against lone adatoms include the cost of bringing those up, and don't say how atoms bind when they meet on top of the surface. Its flat form's atoms differ in height by 1.6 Å, so that form isn't a level layer. A reacted structure lies 0.6 eV lower in r²SCAN+rVV10. Its own record lists doubts.", "r²SCAN+rVV10": 0.59, "PBEsol": 0.53, "rev-vdW-DF2": 0.5}, {"member": "4 atoms", "note": "In r²SCAN+rVV10 the lone adatom has sunk into the surface, while 3 of the 4 atoms of the cluster that the energies use lie over 1.5 Å higher. So its bindings against lone adatoms include the cost of bringing those up, and don't say how atoms bind when they meet on top of the surface. Its flat form's atoms differ in height by 1.6 Å, so that form isn't a level layer. A reacted structure lies 1.2 eV lower in r²SCAN+rVV10. Its own record lists doubts.", "r²SCAN+rVV10": 0.95, "PBEsol": 0.7, "rev-vdW-DF2": 1.1}, {"member": "5 atoms", "note": "In r²SCAN+rVV10 the lone adatom has sunk into the surface, while 3 of the 5 atoms of the cluster that the energies use lie over 1.5 Å higher. So its bindings against lone adatoms include the cost of bringing those up, and don't say how atoms bind when they meet on top of the surface. Its flat form's atoms differ in height by 1.6 Å, so that form isn't a level layer. A reacted structure lies 1.4 eV lower in r²SCAN+rVV10. Its own record lists doubts.", "r²SCAN+rVV10": 0.77, "PBEsol": 0.49, "rev-vdW-DF2": 0.74}, {"member": "6 atoms", "note": "In r²SCAN+rVV10 the lone adatom has sunk into the surface, while 4 of the 6 atoms of the cluster that the energies use lie over 1.5 Å higher. So its bindings against lone adatoms include the cost of bringing those up, and don't say how atoms bind when they meet on top of the surface. Its flat form's atoms differ in height by 1.8 Å, so that form isn't a level layer. A reacted structure lies 1.9 eV lower in r²SCAN+rVV10. Its own record lists doubts.", "r²SCAN+rVV10": 0.82, "PBEsol": 0.66, "rev-vdW-DF2": 0.87}], "agreement": {"margin": 0.05, "all methods": {"on_each_member's_sign": {"agree": 5, "disagree": 0}, "on_each_pair's_order": {"agree": 5, "disagree": 1, "too_close_to_tell": 4}}, "PBEsol against r²SCAN+rVV10": {"on_each_member's_sign": {"agree": 5, "disagree": 0}, "on_each_pair's_order": {"agree": 7, "disagree": 0, "too_close_to_tell": 3}, "mean_difference": -0.224, "mean_absolute_difference_as_percent_of_the_mean_size": 30.9, "mean_absolute_difference_in_changes_between_members_as_percent_of_their_mean_size": 64.3}, "rev-vdW-DF2 against r²SCAN+rVV10": {"on_each_member's_sign": {"agree": 5, "disagree": 0}, "on_each_pair's_order": {"agree": 7, "disagree": 1, "too_close_to_tell": 2}, "mean_difference": 0.074, "mean_absolute_difference_as_percent_of_the_mean_size": 16.9, "mean_absolute_difference_in_changes_between_members_as_percent_of_their_mean_size": 81.7}}}, {"quantity": "energy per atom over the bulk metal, in eV", "methods_and_checks": ["Slab DFT in our DFT code, on the lowest flat and heaped clusters that a search with learned potentials and DFT found. Each semilocal method relaxed those, and any hybrid's or VASP's values are single points. A positive binding is a gain. One that breaks or much stretches a bond of the slab counts as reacted, and is used only where no other was found, or where most clusters react. A cluster is heaped if an atom sits on top of others, or stands over 1.2 Å above one and clearly further from the slab, so an upright one counts. Any other is called flat, and can be tilted, puckered or even three-dimensional. Either may be a saddle. This method missed our own marks against measurements. In r²SCAN+rVV10, dimers' binding on metals had a median error of 47% (0.09 eV; always guessing the measured median gives 34%), too strong in 6 of 14, with the right sign in 10 of 11 changes over 0.1 eV. Lone atoms' binding, nearly all on metals, had a median error of 26% (0.53 eV; always guessing the measured median gives 15%), too strong in 21 of 26, with the right sign in 48 of 62 changes over 0.1 eV. Whether the flat cluster of six is the lower gave the observed wetting in 50 of 59 pairs, and wrongly said 'wets' in 9 and 'does not wet' in 0, while guessing that metals alone are wetted gets 50. No nitride, silica or passivated face was among these. The search can miss a form's lowest cluster, and the slab, its mesh or a sheet's cell can be too small. A search of twice the effort from another seed, on 25 random pairs whose surface mostly stays intact, ended over 0.1 eV lower for 8 of 129 structures and as much higher for 1 (by at most 1.2 eV, or 11% of that one's binding against free atoms). It found 6 forms that the first hadn't, and missed 3. With a denser mesh (and a metal one layer thicker) or a wider sheet, the binding per atom of 12 clusters of four against free atoms moved by at most 0.09 eV (2%). Heaped less flat moved by at most 0.11 eV (10% of its mean size), but for one case whose new search missed the lowest heap, by 2.0 eV."], "members": [{"member": "2 atoms", "note": "Its heaped form reaches 2.1 Å deeper than the flat one, into the surface or a hollow of it, and so isn't a mound on top. Its own record lists doubts.", "r²SCAN+rVV10": 1.56, "PBEsol": 1.38, "rev-vdW-DF2": 1.38}, {"member": "3 atoms", "note": "Its flat form's atoms differ in height by 1.6 Å, so that form isn't a level layer. A reacted structure lies 0.6 eV lower in r²SCAN+rVV10. Its own record lists doubts.", "r²SCAN+rVV10": 1.44, "PBEsol": 1.22, "rev-vdW-DF2": 1.34}, {"member": "4 atoms", "note": "Its flat form's atoms differ in height by 1.6 Å, so that form isn't a level layer. A reacted structure lies 1.2 eV lower in r²SCAN+rVV10. Its own record lists doubts.", "r²SCAN+rVV10": 1.3, "PBEsol": 1.1, "rev-vdW-DF2": 1.17}, {"member": "5 atoms", "note": "Its flat form's atoms differ in height by 1.6 Å, so that form isn't a level layer. A reacted structure lies 1.4 eV lower in r²SCAN+rVV10. Its own record lists doubts.", "r²SCAN+rVV10": 1.24, "PBEsol": 1.07, "rev-vdW-DF2": 1.14}, {"member": "6 atoms", "note": "Its flat form's atoms differ in height by 1.8 Å, so that form isn't a level layer. A reacted structure lies 1.9 eV lower in r²SCAN+rVV10. Its own record lists doubts.", "r²SCAN+rVV10": 1.2, "PBEsol": 1.02, "rev-vdW-DF2": 1.1}], "agreement": {"margin": 0.04, "all methods": {"on_each_member's_sign": {"agree": 5, "disagree": 0}, "on_each_pair's_order": {"agree": 7, "disagree": 0, "too_close_to_tell": 3}}, "PBEsol against r²SCAN+rVV10": {"on_each_member's_sign": {"agree": 5, "disagree": 0}, "on_each_pair's_order": {"agree": 8, "disagree": 0, "too_close_to_tell": 2}, "mean_difference": -0.19, "mean_absolute_difference_as_percent_of_the_mean_size": 14.1, "mean_absolute_difference_in_changes_between_members_as_percent_of_their_mean_size": 13.0}, "rev-vdW-DF2 against r²SCAN+rVV10": {"on_each_member's_sign": {"agree": 5, "disagree": 0}, "on_each_pair's_order": {"agree": 7, "disagree": 0, "too_close_to_tell": 3}, "mean_difference": -0.122, "mean_absolute_difference_as_percent_of_the_mean_size": 9.1, "mean_absolute_difference_in_changes_between_members_as_percent_of_their_mean_size": 20.7}}}]}